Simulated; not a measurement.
{"material": "F-43m BP(110) on Cmc2₁ BaMgF₄(010)", "family": "junctions of semiconductors and insulators", "design": {"substrate": "BaMgF4", "film": "BP", "fit": 1}, "method": "One abrupt interface between two stoichiometric slabs in vacuum, at 0 K, with the film strained to the substrate. Indices are on the axes of each space group's standard setting. Each crystal was relaxed beforehand in r²SCAN+rVV10 in VASP. The learned potential PET-MAD ranked its faces and endings, and with D3 chose the arrangement, and but for magnetic metals and some other magnets set the film's thinning and inner displacements and each slab's far face, which DFT holds as they are. r²SCAN+rVV10 in our DFT code (PAW, 480 eV, dipole correction) relaxed up to 6 Å on each side of the interface, and the same atoms of each slab alone, for up to three pairs of endings. The values are those of the pair with the highest work of separation less the cost of its two cuts, which is the potential's less what the bare slabs gain in DFT. Band edges are those of the unstrained bulk crystals in HSE06, plus any spin–orbit shift from r²SCAN in VASP, lined up by the atoms' potentials in each slab's middle, and followed to the interface along any field there.", "check_against_measurements": {"summary": "The valence offsets were compared with published measurements on 103 pairs, whatever face was measured, and the conduction offsets on 40, many of them derived from measured gaps. They were 0.91 and 0.93 eV off (root mean square). Half of the valence offsets were within 0.38 eV, but 19 missed by over 1 eV, and the worst by 3.9 eV. Sorted afterwards, those with a face that is said to be made neutral by a partly filled plane, or with a warning of a field, did no better than predicting no change, and those with a gap of over 6 eV were about 1.2 eV off. The work and the dipole are unchecked. About a fifth of the library was added after this comparison: most of its magnets, ordered alloys and semimetals, every crystal of over 24 atoms, and those with Pr, Nd or a noble gas.", "properties": {"valence offset": {"bar": "missed, with a mean error in a change of 0.92 eV, against a bar of 0.35 and 1.76 for predicting no change", "least_change_taken_as_resolved": "0.95 eV"}, "conduction offset": {"bar": "missed, with a mean error in a change of 0.70 eV, against a bar of 0.35 and 1.42 for predicting no change", "least_change_taken_as_resolved": "0.95 eV"}}}, "known_limit": "Our DFT code often warns that a k-mesh, which is shifted off Γ, lacks the crystal's symmetry. For 107 bulk crystals with that warning, the HSE06 gaps were within 0.1 eV of VASP's. Its effect on the slabs is untested.", "warnings": ["Nothing tests how far the two crystals would react in time, or whether this interface could be grown. Other faces, endings or oxygen contents can give very different values."], "caution": "Some of these results are doubtful; see the notes after them.", "substrate": {"formula": "BaMgF4", "space_group": "Cmc2_1", "lattice_lengths_A": [4.108, 14.245, 5.765], "face": "(010)", "cells_in_the_ending": 1, "outer_planes_before_relaxing": "F, F at 0.4 Å, Ba at 0.7 Å, MgF at 1.6 Å", "on_the_relaxed_bare_face": "each element's outermost atom lies at a depth of 0.0 Å for F, 0.9 Å for Ba and 1.4 Å for Mg", "hse06_gap_eV": 9.46, "r2scan_rvv10_gap_without_spin_orbit_coupling_eV": 8.11, "spin_orbit_coupling_included": true, "bare_ionisation_energy_eV": 10.08, "bare_electron_affinity_eV": 0.61}, "film": {"formula": "BP", "space_group": "F-43m", "lattice_lengths_A": [4.527, 4.527, 4.527], "face": "(110)", "cells_in_the_ending": 1, "outer_planes_before_relaxing": "BP, BP at 1.6 Å", "on_the_relaxed_bare_face": "each element's outermost atom lies at a depth of 0.0 Å for P and 0.4 Å for B", "note": "The lattice lengths are the unstrained crystal's, and the bare levels the strained film's.", "hse06_gap_eV": 1.95, "r2scan_rvv10_gap_without_spin_orbit_coupling_eV": 1.38, "spin_orbit_coupling_included": false, "bare_ionisation_energy_eV": 6.45, "bare_electron_affinity_eV": 4.5}, "fit": "3 cells of BP(110) on 2 of BaMgF₄(010), with [1-1-2] along [001], in 47.4 Å² and 156 atoms; the film is strained by +4.8% and +4.0% in the plane and −1.1% along its normal", "values": {"valence_offset_eV": 5.31, "conduction_offset_eV": -2.2, "work_of_separation_J_per_m2": 0.31, "shortest_distance_across_A": 1.48, "interface_dipole_eV": 1.69, "alignment": "straddling (type I), with the lower conduction edge in BP and the higher valence edge in BP"}, "standard_errors": {}, "definitions": {"valence_offset_eV": "The film's valence edge less the substrate's.", "conduction_offset_eV": "The film's conduction edge less the substrate's.", "work_of_separation_J_per_m2": "The energy to part the interface into two relaxed slabs, with the film still strained.", "shortest_distance_across_A": "The shortest distance between an atom of the substrate and one of the film.", "interface_dipole_eV": "How far joining raises the film's levels against the substrate's, from where a common vacuum level puts them."}, "search": ["the learned potential PET-MAD, with D3's dispersion, relaxed 32 placings, and has a work of separation of 0.37 J/m² for this one", "BaMgF₄ ends, before relaxing and in one cell of its face, in F, F at 0.4 Å, Ba at 0.7 Å, MgF at 1.6 Å", "BP ends, before relaxing and in one cell of its face, in BP, BP at 1.6 Å"], "other_endings": [], "bonding": "shortest distance across 1.48 Å (B–F, the film's atom first); contacts within 1.17 times their covalent radii and 0.7 Å of both atoms' shortest: B–F 2.1 per nm² at 1.48 Å, P–Ba 4.2 per nm² at 3.37–3.42 Å", "structure": {"cell_A": [[0.0, 5.765, 0.0], [-8.217, 0.0, 0.0], [0.0, 0.0, 56.0]], "symbols": "F F Ba Mg F F F F Mg Ba F F F F Ba Mg F F F F Mg Ba F F F F Ba Mg F F F F Mg Ba F F F F Ba Mg F F F F Mg Ba F F F F Ba Mg F F F F Mg Ba F F F F Ba Mg F F F F Mg Ba F F B P B P B P B P B P B P B P B P B P B P B P B P B P B P B P B P B P B P B P B P B P B P B P B P B P B P B P B P B P B P B P B P B P B P B P B P B P B P B P B P B P B P", "substrate_atoms": 72, "positions_from_the_learned_potential_A": [[-2.05, 4.31, 6.51], [-2.05, 1.43, 6.88], [-4.11, 2.89, 7.37], [-2.05, 5.61, 7.95], [-4.11, 5.57, 8.12], [-2.05, 3.89, 9.03], [-2.05, 0.96, 9.58], [-4.11, 2.66, 10.41], [-2.05, 2.69, 10.55], [-4.11, 5.75, 11.38], [-2.05, 4.2, 11.74], [-2.05, 1.51, 12.1], [-4.11, 4.4, 13.63], [-0.0, 1.32, 13.99], [-2.05, 2.87, 14.35], [-4.11, 5.57, 15.18], [-2.05, 5.54, 15.3], [-4.11, 3.82, 16.11], [-4.11, 0.94, 16.74], [-2.05, 2.66, 17.55], [-4.11, 2.69, 17.67], [-2.05, 5.75, 18.5], [-4.11, 4.2, 18.86], [-0.0, 1.51, 19.23], [-2.05, 4.4, 20.75], [-2.05, 1.32, 21.12], [-4.12, 2.89, 21.41], [-2.04, 5.59, 22.33], [-4.08, 5.56, 22.5], [-2.04, 3.78, 23.16], [-1.98, 0.86, 24.12], [-0.05, 2.68, 24.85], [-2.04, 2.74, 24.72], [-8.13, 5.53, 25.82], [-2.17, 4.2, 25.9], [-1.4, 0.93, 27.6], [-6.16, 4.31, 6.51], [-6.16, 1.43, 6.88], [-0.0, 2.89, 7.37], [-6.16, 5.61, 7.95], [-0.0, 5.57, 8.12], [-6.16, 3.89, 9.03], [-6.16, 0.96, 9.58], [-8.22, 2.66, 10.41], [-6.16, 2.69, 10.55], [-8.22, 5.75, 11.38], [-6.16, 4.2, 11.74], [-6.16, 1.51, 12.1], [-8.22, 4.4, 13.63], [-4.11, 1.32, 13.99], [-6.16, 2.87, 14.35], [-8.22, 5.57, 15.18], [-6.16, 5.54, 15.3], [-8.22, 3.82, 16.11], [-8.22, 0.94, 16.74], [-6.16, 2.66, 17.55], [-8.22, 2.69, 17.67], [-6.16, 5.75, 18.5], [-8.22, 4.2, 18.86], [-4.11, 1.51, 19.23], [-6.16, 4.4, 20.75], [-6.16, 1.32, 21.12], [-8.21, 2.89, 21.39], [-6.18, 5.56, 22.31], [-0.02, 5.54, 22.42], [-6.18, 3.77, 23.25], [-6.21, 0.91, 23.88], [-4.04, 2.52, 24.71], [-6.19, 2.63, 24.84], [-4.15, 0.03, 25.67], [-6.02, 4.18, 25.91], [-6.21, 1.44, 26.34], [-7.35, 0.7, 49.07], [-6.52, 2.42, 49.49], [-7.22, 3.41, 47.87], [-6.5, 5.27, 47.87], [-7.23, 0.54, 46.28], [-6.54, 2.44, 46.28], [-7.23, 3.41, 44.69], [-6.53, 5.32, 44.69], [-7.23, 0.53, 43.11], [-6.53, 2.44, 43.11], [-7.23, 3.41, 41.53], [-6.53, 5.32, 41.53], [-7.23, 0.53, 39.94], [-6.53, 2.44, 39.94], [-7.23, 3.41, 38.36], [-6.53, 5.32, 38.36], [-7.23, 0.53, 36.78], [-6.53, 2.44, 36.78], [-7.23, 3.41, 35.19], [-6.53, 5.32, 35.19], [-7.23, 0.53, 33.61], [-6.53, 2.43, 33.61], [-7.23, 3.41, 32.03], [-6.54, 5.32, 32.03], [-7.25, 0.53, 30.45], [-6.5, 2.39, 30.44], [-7.35, 3.57, 29.24], [-6.51, 5.27, 28.88], [-1.87, 4.54, 49.07], [-1.04, 0.5, 49.49], [-1.75, 1.49, 47.87], [-1.02, 3.35, 47.87], [-1.76, 4.38, 46.28], [-1.06, 0.52, 46.28], [-1.75, 1.49, 44.69], [-1.06, 3.4, 44.69], [-1.75, 4.38, 43.11], [-1.06, 0.52, 43.11], [-1.75, 1.49, 41.53], [-1.06, 3.4, 41.53], [-1.75, 4.38, 39.94], [-1.06, 0.52, 39.94], [-1.75, 1.49, 38.36], [-1.06, 3.4, 38.36], [-1.75, 4.38, 36.78], [-1.06, 0.52, 36.78], [-1.75, 1.49, 35.19], [-1.06, 3.4, 35.19], [-1.75, 4.37, 33.61], [-1.06, 0.52, 33.61], [-1.75, 1.5, 32.01], [-1.06, 3.41, 32.03], [-1.73, 4.38, 30.43], [-1.05, 0.51, 30.43], [-1.76, 1.52, 28.89], [-1.0, 3.4, 28.87], [-4.61, 2.62, 49.07], [-3.78, 4.35, 49.49], [-4.48, 5.33, 47.87], [-3.76, 1.43, 47.87], [-4.49, 2.46, 46.28], [-3.8, 4.37, 46.28], [-4.49, 5.34, 44.69], [-3.79, 1.48, 44.69], [-4.49, 2.45, 43.11], [-3.79, 4.36, 43.11], [-4.49, 5.34, 41.53], [-3.79, 1.48, 41.53], [-4.49, 2.45, 39.94], [-3.79, 4.36, 39.94], [-4.49, 5.34, 38.36], [-3.79, 1.48, 38.36], [-4.49, 2.45, 36.78], [-3.79, 4.36, 36.78], [-4.49, 5.34, 35.19], [-3.79, 1.48, 35.19], [-4.49, 2.45, 33.61], [-3.79, 4.36, 33.61], [-4.49, 5.34, 32.02], [-3.79, 1.48, 32.03], [-4.49, 2.44, 30.44], [-3.75, 4.3, 30.42], [-4.61, 5.51, 29.24], [-3.8, 1.44, 28.88]], "relaxed_positions_A": [[-2.05, 4.31, 6.51], [-2.05, 1.43, 6.88], [-4.11, 2.89, 7.37], [-2.05, 5.61, 7.95], [-4.11, 5.57, 8.12], [-2.05, 3.89, 9.03], [-2.05, 0.96, 9.58], [-4.11, 2.66, 10.41], [-2.05, 2.69, 10.55], [-4.11, 5.75, 11.38], [-2.05, 4.2, 11.74], [-2.05, 1.51, 12.1], [-4.11, 4.4, 13.63], [0.0, 1.32, 13.99], [-2.05, 2.87, 14.35], [-4.11, 5.57, 15.18], [-2.05, 5.54, 15.3], [-4.11, 3.82, 16.11], [-4.11, 0.94, 16.74], [-2.05, 2.66, 17.55], [-4.11, 2.69, 17.67], [-2.05, 5.75, 18.5], [-4.11, 4.2, 18.86], [0.0, 1.51, 19.23], [-2.05, 4.4, 20.75], [-2.05, 1.32, 21.12], [-4.12, 2.88, 21.45], [-2.04, 5.58, 22.35], [-4.09, 5.55, 22.47], [-2.04, 3.75, 23.13], [-1.99, 0.85, 24.13], [-0.06, 2.7, 24.8], [-2.05, 2.73, 24.71], [-8.14, 5.53, 25.88], [-2.19, 4.22, 25.83], [-1.46, 0.97, 27.58], [-6.16, 4.31, 6.51], [-6.16, 1.43, 6.88], [-0.0, 2.89, 7.37], [-6.16, 5.61, 7.95], [-0.0, 5.57, 8.12], [-6.16, 3.89, 9.03], [-6.16, 0.96, 9.58], [-8.22, 2.66, 10.41], [-6.16, 2.69, 10.55], [-8.22, 5.75, 11.38], [-6.16, 4.2, 11.74], [-6.16, 1.51, 12.1], [-8.22, 4.4, 13.63], [-4.11, 1.32, 13.99], [-6.16, 2.87, 14.35], [-8.22, 5.57, 15.18], [-6.16, 5.54, 15.3], [-8.22, 3.82, 16.11], [-8.22, 0.94, 16.74], [-6.16, 2.66, 17.55], [-8.22, 2.69, 17.67], [-6.16, 5.75, 18.5], [-8.22, 4.2, 18.86], [-4.11, 1.51, 19.23], [-6.16, 4.4, 20.75], [-6.16, 1.32, 21.12], [-8.21, 2.88, 21.43], [-6.17, 5.55, 22.32], [-0.02, 5.53, 22.4], [-6.18, 3.73, 23.2], [-6.21, 0.88, 23.89], [-4.05, 2.49, 24.67], [-6.19, 2.62, 24.81], [-4.16, 0.07, 25.8], [-6.02, 4.21, 25.83], [-6.25, 1.48, 26.34], [-7.36, 0.72, 49.08], [-6.52, 2.44, 49.51], [-7.23, 3.42, 47.89], [-6.5, 5.29, 47.88], [-7.24, 0.55, 46.29], [-6.54, 2.46, 46.29], [-7.23, 3.43, 44.71], [-6.54, 5.34, 44.71], [-7.23, 0.55, 43.12], [-6.54, 2.46, 43.12], [-7.23, 3.43, 41.54], [-6.54, 5.34, 41.54], [-7.23, 0.55, 39.96], [-6.54, 2.46, 39.96], [-7.23, 3.43, 38.37], [-6.54, 5.34, 38.37], [-7.23, 0.55, 36.79], [-6.54, 2.46, 36.79], [-7.23, 3.43, 35.21], [-6.54, 5.34, 35.21], [-7.22, 0.54, 33.61], [-6.53, 2.45, 33.62], [-7.24, 3.43, 32.04], [-6.53, 5.33, 32.03], [-7.24, 0.55, 30.48], [-6.5, 2.39, 30.46], [-7.35, 3.61, 29.29], [-6.52, 5.32, 28.89], [-1.88, 4.56, 49.08], [-1.05, 0.52, 49.51], [-1.75, 1.5, 47.89], [-1.02, 3.37, 47.88], [-1.76, 4.4, 46.29], [-1.06, 0.54, 46.29], [-1.75, 1.51, 44.71], [-1.06, 3.42, 44.71], [-1.75, 4.39, 43.12], [-1.06, 0.54, 43.12], [-1.75, 1.51, 41.54], [-1.06, 3.42, 41.54], [-1.75, 4.39, 39.96], [-1.06, 0.54, 39.96], [-1.75, 1.51, 38.37], [-1.06, 3.42, 38.37], [-1.75, 4.39, 36.79], [-1.06, 0.54, 36.79], [-1.75, 1.51, 35.21], [-1.06, 3.42, 35.21], [-1.74, 4.39, 33.61], [-1.05, 0.54, 33.61], [-1.74, 1.51, 32.02], [-1.06, 3.42, 32.02], [-1.71, 4.41, 30.43], [-1.04, 0.54, 30.43], [-1.77, 1.54, 28.9], [-1.01, 3.44, 28.83], [-4.62, 2.64, 49.08], [-3.78, 4.36, 49.51], [-4.49, 5.34, 47.89], [-3.76, 1.44, 47.88], [-4.5, 2.47, 46.29], [-3.8, 4.38, 46.29], [-4.49, 5.35, 44.71], [-3.8, 1.5, 44.71], [-4.49, 2.47, 43.12], [-3.8, 4.38, 43.12], [-4.49, 5.35, 41.54], [-3.8, 1.5, 41.54], [-4.49, 2.47, 39.96], [-3.8, 4.38, 39.96], [-4.49, 5.35, 38.37], [-3.8, 1.5, 38.37], [-4.49, 2.47, 36.79], [-3.8, 4.38, 36.79], [-4.49, 5.35, 35.21], [-3.8, 1.5, 35.21], [-4.48, 2.46, 33.61], [-3.79, 4.38, 33.61], [-4.48, 5.37, 32.03], [-3.79, 1.51, 32.02], [-4.49, 2.46, 30.44], [-3.73, 4.32, 30.43], [-4.62, 5.55, 29.3], [-3.81, 1.5, 28.83]], "largest_force_eV_per_A": 0.193}, "notes_on_the_results": {"warnings": ["In the slab of BP, the elements' potentials have shifted from the bulk's by amounts that differ by 0.30 eV, and their mean places its edges.", "The joined cell has rearranged, moving an atom of F in BaMgF₄ by 1.5 Å, and another search could end elsewhere.", "The crystals have begun to react or mix, and the values include that. These atoms have lost at least half of their shortest bonds to their own crystal, and are bonded to the other: 1 F of BaMgF₄ (from Mg to B)."]}, "run_times": ["structure search with the learned potential PET-MAD and D3 (156 atoms): 380 s on 16 vCPUs (AMD EPYC).", "r²SCAN+rVV10 potentials and edges of a bulk crystal in our DFT code, 2 runs (2 to 12 atoms): 6 s each on 16 vCPUs (AMD EPYC, Intel Xeon).", "HSE06 band edges of a bulk crystal in our DFT code, 2 runs (2 to 12 atoms): 7 to 13 s each on 16 vCPUs (AMD EPYC, Intel Xeon).", "r²SCAN+rVV10 relaxation of a slab in our DFT code, 3 runs (72 to 156 atoms): 55 to 1,053 s each on 16 vCPUs (AMD EPYC, Intel Xeon).", "r²SCAN+rVV10 single point of a slab in our DFT code, 3 runs (72 to 156 atoms): 59 to 165 s each on 16 vCPUs (Intel Xeon)."]}